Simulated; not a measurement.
{"formula": "La2VN3", "space_group": "C2/c", "property": "orbital make-up of the electronic states", "method": {"name": "r²SCAN, with Löwdin's projections of the states", "program": "our DFT code", "known_error": "In our tests on 61 crystals, our DFT code and VASP agreed within 0.05 eV on a centre and 1 point on a share nine times in ten, but another choice of orbitals often changes a share by 10 to 60% of itself, and typically moves a centre by 0.1 eV, or by 0.3 for an early metal's d and 0.7 for a metal's p."}, "notes": ["Our DFT code projects the states on free atoms' orbitals, made orthogonal by Löwdin's method, and our own script averages over energy, so counts and shares are approximate.", "A shell's centre is the mean energy of the middle 80% of its filled states, over all its element's atoms, and its marks are the means around their 10% and 90% points. Its count includes its share of the bonds, so a formally empty shell has one too.", "What a shell has below the lowest energy that is counted, as in the 2s bands of N, O and F, is left out, so its count can be short.", "Energies are from the Fermi level, and states are counted down to −12 eV. A shell may have gaps between its marks, so its centre is a mean and needn't be a level. Weight in a distant band can pull a mark far out, and the centre too.", "Densities of states are of both spins, and are converged to about 5%, except beside narrow peaks and in dips. Those at the Fermi level are averaged over about 0.1 eV, so beside a steep edge they take in its tail.", "The rest of the states lies in shells that aren't named, such as most elements' outer s, or in no orbital, as between the atoms. Most metals' empty p shells aren't projected on, so their neighbours' counts and shares take in part of that weight.", "The d shell of La is wide enough to take in part of the neighbours' states, so its weight in the filled states and at the Fermi level can be too high.", "The f shell of La is empty in the free atom, so its count is mixed in from other states, and its weight in the filled states and at the Fermi level depends much on the projection."], "caution": "The crystal's structure or ground state is in some doubt; see the notes after the results.", "values": {"filled_shells": {"La 5d": {"electrons_per_atom": 1.5, "centre_eV": -3.28, "lower_mark_eV": -5.1, "upper_mark_eV": -0.4}, "La 4f": {"electrons_per_atom": 0.2, "centre_eV": -2.77, "lower_mark_eV": -4.7, "upper_mark_eV": -0.3}, "V 3d": {"electrons_per_atom": 3.3, "centre_eV": -3.55, "lower_mark_eV": -5.3, "upper_mark_eV": -0.4}, "N 2p": {"electrons_per_atom": 4.0, "centre_eV": -3.89, "lower_mark_eV": -5.2, "upper_mark_eV": -2.6}}, "states_at_the_fermi_level_per_eV_per_atom": 0.3, "mean_states_per_eV_per_atom_in_ranges_from_the_fermi_level": {"−1.5 to 0 eV": 0.22, "−0.3 to 0 eV": 0.37, "0 to 0.3 eV": 0.5, "0 to 1.5 eV": 0.57}, "shares_at_the_fermi_level_percent": {"V 3d": 38, "La 5d": 36, "N 2p": 13, "La 4f": 9, "the rest": 4}, "states_at_the_fermi_level_per_eV_per_atom_of_its_element": {"La 5d": 0.33, "La 4f": 0.078, "V 3d": 0.69, "N 2p": 0.077}}, "structure": {"cell": {"a": 5.434, "b": 11.089, "c": 12.153, "beta": 93.9}, "sites": [["La", "8f", 0.2247, 0.1992, 0.3504], ["La", "8f", 0.2363, 0.1101, 0.9257], ["V", "8f", 0.2116, 0.4997, 0.3266], ["N", "4e", 0, 0.3743, 0.25], ["N", "4e", 0, 0.9979, 0.25], ["N", "8f", 0.1991, 0.3361, 0.8702], ["N", "8f", 0.2422, 0.09, 0.5462]], "relaxed_in": "r²SCAN", "starting_structure": "a guess, made by putting other elements into another crystal's structure, and relaxing or resizing it with learned potentials"}, "ground_state": {"method": "r²SCAN", "program": "our DFT code", "energy_above_hull_meV_per_atom": 0, "magnetic_order": "none"}, "notes_on_the_results": {"notes": ["Within 1.5 eV of the Fermi level the density of states, per eV and atom and averaged over about 0.1 eV, is highest (0.74) at +1.30 eV. Unaveraged, it is under 0.002, as in a gap or a very light band, from about −2.23 to −1.08 eV.", "The remaining notes are on the crystal's structure and ground state.", "Learned potentials relaxed some other structures of this formula and put them higher, and DFT didn't calculate them, so one may still be lower."]}, "run_times": {"this_property": ["Our DFT code, r²SCAN single point with density of states (24 atoms, 147 k-points, 1,176-point k-mesh for the density of states): 2.5 min on 16 vCPUs (AMD EPYC)."]}}